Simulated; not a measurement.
{"material": "Cccm SrGa₂Te₄(010) on Pnma TaVO₅(010)", "family": "junctions of semiconductors and insulators", "design": {"substrate": "TaVO5", "film": "SrGa2Te4", "fit": 1}, "method": "One abrupt interface between two stoichiometric slabs in vacuum, at 0 K, with the film strained to the substrate. Indices are on the axes of each space group's standard setting. Each crystal was relaxed beforehand in r²SCAN+rVV10 in VASP. The learned potential PET-MAD ranked its faces and endings, and with D3 chose the arrangement, and but for magnetic metals and some other magnets set the film's thinning and inner displacements and each slab's far face, which DFT holds as they are. r²SCAN+rVV10 in our DFT code (PAW, 480 eV, dipole correction) relaxed up to 6 Å on each side of the interface, and the same atoms of each slab alone, for up to three pairs of endings. The values are those of the pair with the highest work of separation less the cost of its two cuts, which is the potential's less what the bare slabs gain in DFT. Band edges are those of the unstrained bulk crystals in HSE06, plus any spin–orbit shift from r²SCAN in VASP, lined up by the atoms' potentials in each slab's middle, and followed to the interface along any field there.", "check_against_measurements": {"summary": "The valence offsets were compared with published measurements on 103 pairs, whatever face was measured, and the conduction offsets on 40, many of them derived from measured gaps. They were 0.91 and 0.93 eV off (root mean square). Half of the valence offsets were within 0.38 eV, but 19 missed by over 1 eV, and the worst by 3.9 eV. Sorted afterwards, those with a face that is said to be made neutral by a partly filled plane, or with a warning of a field, did no better than predicting no change, and those with a gap of over 6 eV were about 1.2 eV off. The work and the dipole are unchecked. About a fifth of the library was added after this comparison: most of its magnets, ordered alloys and semimetals, every crystal of over 24 atoms, and those with Pr, Nd or a noble gas.", "properties": {"valence offset": {"bar": "missed, with a mean error in a change of 0.92 eV, against a bar of 0.35 and 1.76 for predicting no change", "least_change_taken_as_resolved": "0.95 eV"}, "conduction offset": {"bar": "missed, with a mean error in a change of 0.70 eV, against a bar of 0.35 and 1.42 for predicting no change", "least_change_taken_as_resolved": "0.95 eV"}}}, "known_limit": "Our DFT code often warns that a k-mesh, which is shifted off Γ, lacks the crystal's symmetry. For 107 bulk crystals with that warning, the HSE06 gaps were within 0.1 eV of VASP's. Its effect on the slabs is untested.", "warnings": ["Only those faces of TaVO₅ that have small cells were tried, so it may have one of lower energy.", "Nothing tests how far the two crystals would react in time, or whether this interface could be grown. Other faces, endings or oxygen contents can give very different values."], "caution": "Some of these results are doubtful; see the notes after them.", "substrate": {"formula": "TaVO5", "space_group": "Pnma", "lattice_lengths_A": [11.886, 5.54, 6.951], "face": "(010)", "cells_in_the_ending": 1, "outer_planes_before_relaxing": "O₃, Ta₂V₂O₄ at 1.4 Å, O₆ at 2.8 Å (the cut goes through a plane of O₆, and leaves it partly filled, with O₃)", "on_the_relaxed_bare_face": "each element's outermost atom lies at a depth of 0.0 Å for O, 1.5 Å for V and 1.7 Å for Ta", "hse06_gap_eV": 3.5, "r2scan_rvv10_gap_without_spin_orbit_coupling_eV": 2.52, "spin_orbit_coupling_included": true, "bare_ionisation_energy_eV": 9.64, "bare_electron_affinity_eV": 6.15}, "film": {"formula": "SrGa2Te4", "space_group": "Cccm", "lattice_lengths_A": [6.724, 11.68, 11.715], "face": "(010)", "cells_in_the_ending": 1, "outer_planes_before_relaxing": "Sr, Te₂ at 0.9 Å, Ga₄Te₄ at 2.9 Å (the cut goes through a plane of Sr₂, and leaves it partly filled, with Sr)", "on_the_relaxed_bare_face": "each element's outermost atom lies at a depth of 0.0 Å for Sr, 0.1 Å for Te and 2.0 Å for Ga", "note": "The lattice lengths are the unstrained crystal's, and the bare levels the strained film's.", "hse06_gap_eV": 0.85, "r2scan_rvv10_gap_without_spin_orbit_coupling_eV": 0.66, "spin_orbit_coupling_included": true, "bare_ionisation_energy_eV": 4.29, "bare_electron_affinity_eV": 3.44}, "fit": "1 cell of SrGa₂Te₄(010) on 1 of TaVO₅(010), with [100] along [001], in 82.6 Å² and 154 atoms; the film is strained by +3.4% and +1.5% in the plane and −1.3% along its normal", "values": {"valence_offset_eV": 3.5, "conduction_offset_eV": 0.85, "work_of_separation_J_per_m2": 0.67, "shortest_distance_across_A": 2.45, "interface_dipole_eV": -1.85, "alignment": "a broken gap (type III), with the lower conduction edge in TaVO₅ and the higher valence edge in SrGa₂Te₄"}, "standard_errors": {"valence_offset_eV": 0.2, "conduction_offset_eV": 0.2, "interface_dipole_eV": 0.2}, "definitions": {"valence_offset_eV": "The film's valence edge less the substrate's.", "conduction_offset_eV": "The film's conduction edge less the substrate's.", "work_of_separation_J_per_m2": "The energy to part the interface into two relaxed slabs, with the film still strained.", "shortest_distance_across_A": "The shortest distance between an atom of the substrate and one of the film.", "interface_dipole_eV": "How far joining raises the film's levels against the substrate's, from where a common vacuum level puts them.", "standard_errors": "Rough allowances for tied endings, a field in a slab, charge in r²SCAN's bands or a semimetal's gap on the k-mesh. They aren't statistical, and leave out the method's own error."}, "search": ["the learned potential PET-MAD, with D3's dispersion, relaxed 32 placings, and has a work of separation of 0.86 J/m² for this one", "TaVO₅ ends, before relaxing and in one cell of its face, in O₃, Ta₂V₂O₄ at 1.4 Å, O₆ at 2.8 Å (the cut goes through a plane of O₆, and leaves it partly filled, with O₃)", "SrGa₂Te₄ ends, before relaxing and in one cell of its face, in Sr, Te₂ at 0.9 Å, Ga₄Te₄ at 2.9 Å (the cut goes through a plane of Sr₂, and leaves it partly filled, with Sr)"], "other_endings": [], "bonding": "shortest distance across 2.45 Å (Sr–O, the film's atom first); contacts within 1.17 times their covalent radii and 0.7 Å of both atoms' shortest: Sr–O 4.8 per nm² at 2.45–3.04 Å, Te–Ta 1.2 per nm² at 3.03 Å", "structure": {"cell_A": [[6.951, 0.0, 0.0], [0.0, 11.886, 0.0], [0.0, 0.0, 56.0]], "symbols": "O O O Ta Ta V V O O O O O O O O O O Ta Ta V V O O O O O O O O O O Ta Ta V V O O O O O O O O O O Ta Ta V V O O O O O O O O O O Ta Ta V V O O O O O O O O O O Ta Ta V V O O O O O O O O O O Ta Ta V V O O O O O O O Sr Te Te Ga Ga Te Te Te Te Ga Ga Te Te Sr Sr Te Te Ga Ga Te Te Te Te Ga Ga Te Te Sr Sr Te Te Ga Ga Te Te Te Te Ga Ga Te Te Sr Sr Te Te Ga Ga Te Te Te Te Ga Ga Te Te Sr", "substrate_atoms": 98, "positions_from_the_learned_potential_A": [[5.65, 4.47, 7.59], [4.53, 10.28, 7.52], [3.22, 6.56, 7.2], [1.22, 0.95, 9.12], [2.49, 6.73, 8.75], [6.74, 4.22, 8.69], [3.51, 10.29, 8.71], [0.46, 2.47, 8.37], [2.83, 8.71, 8.91], [1.06, 5.39, 8.51], [2.18, 11.52, 8.22], [2.55, 1.63, 10.17], [0.97, 7.41, 10.19], [6.91, 0.14, 10.14], [3.63, 5.9, 10.02], [4.41, 10.78, 10.17], [5.96, 4.43, 10.25], [5.76, 11.17, 11.54], [4.68, 5.32, 11.5], [0.19, 7.84, 11.56], [3.41, 1.96, 11.69], [6.76, 9.56, 11.44], [3.6, 3.61, 11.7], [5.64, 6.99, 11.6], [4.86, 1.13, 11.7], [5.87, 4.49, 12.9], [4.56, 10.44, 12.9], [3.48, 5.94, 12.91], [0.0, 0.0, 12.91], [1.08, 7.39, 12.92], [2.4, 1.45, 12.92], [1.1, 0.69, 14.3], [2.38, 6.64, 14.3], [6.76, 4.11, 14.3], [3.67, 10.05, 14.3], [0.18, 2.42, 14.3], [3.3, 8.37, 14.3], [1.27, 4.99, 14.3], [2.21, 10.93, 14.3], [2.4, 1.45, 15.67], [1.08, 7.39, 15.67], [0.0, 0.0, 15.68], [3.48, 5.94, 15.68], [4.56, 10.44, 15.69], [5.87, 4.49, 15.69], [5.85, 11.19, 17.07], [4.57, 5.25, 17.07], [0.19, 7.78, 17.07], [3.28, 1.84, 17.07], [6.77, 9.46, 17.07], [3.65, 3.52, 17.07], [5.68, 6.9, 17.07], [4.74, 0.95, 17.07], [5.87, 4.49, 18.44], [4.56, 10.44, 18.44], [3.48, 5.94, 18.45], [0.0, 0.0, 18.45], [1.08, 7.39, 18.46], [2.4, 1.45, 18.46], [1.1, 0.69, 19.84], [2.38, 6.64, 19.84], [6.76, 4.11, 19.84], [3.67, 10.05, 19.84], [0.18, 2.42, 19.84], [3.3, 8.37, 19.84], [1.27, 4.99, 19.84], [2.21, 10.93, 19.84], [2.43, 1.49, 21.25], [1.19, 7.44, 21.4], [0.08, 0.07, 21.32], [3.37, 5.89, 21.32], [4.6, 10.52, 21.19], [5.82, 4.45, 21.22], [5.78, 11.23, 22.54], [4.63, 5.22, 22.57], [0.03, 7.82, 22.56], [3.31, 1.9, 22.6], [6.67, 9.52, 22.63], [3.54, 3.59, 22.69], [5.6, 6.95, 22.17], [4.81, 1.14, 22.53], [5.96, 4.29, 23.85], [4.41, 10.77, 23.87], [3.99, 6.15, 24.17], [6.9, 11.87, 24.09], [0.4, 7.26, 24.16], [2.42, 1.4, 24.04], [1.14, 0.68, 25.24], [2.26, 6.76, 24.72], [0.13, 4.11, 25.13], [3.45, 9.92, 24.98], [0.47, 2.39, 25.69], [2.64, 8.64, 24.14], [1.59, 4.88, 24.61], [2.41, 11.18, 25.71], [2.5, 7.02, 26.43], [4.46, 9.26, 26.07], [6.53, 5.0, 26.37], [5.31, 1.64, 48.8], [3.83, 10.57, 48.72], [6.78, 4.59, 48.71], [2.0, 10.45, 46.8], [1.67, 4.71, 46.8], [0.26, 0.59, 46.57], [0.25, 8.49, 46.79], [3.4, 2.68, 46.58], [3.42, 6.67, 46.78], [5.44, 10.42, 46.58], [5.17, 4.73, 46.58], [3.59, 10.52, 44.69], [0.07, 4.64, 44.69], [1.83, 1.64, 43.81], [1.83, 7.58, 43.81], [0.2, 10.55, 42.92], [3.46, 4.61, 42.92], [5.29, 10.55, 41.04], [5.32, 4.61, 41.04], [3.57, 0.7, 40.92], [3.57, 8.52, 40.93], [0.09, 2.58, 40.93], [0.09, 6.65, 40.92], [1.84, 10.55, 40.82], [1.81, 4.61, 40.82], [6.94, 10.55, 38.94], [3.67, 4.61, 38.94], [5.31, 1.64, 38.04], [5.3, 7.58, 38.04], [3.67, 10.55, 37.15], [6.94, 4.61, 37.15], [1.81, 10.55, 35.27], [1.85, 4.61, 35.27], [0.09, 0.7, 35.16], [0.09, 8.52, 35.16], [3.57, 2.58, 35.16], [3.57, 6.65, 35.16], [5.32, 10.55, 35.05], [5.29, 4.61, 35.05], [3.46, 10.55, 33.17], [0.2, 4.61, 33.17], [1.83, 1.64, 32.28], [1.83, 7.58, 32.28], [0.2, 10.53, 31.39], [3.43, 4.62, 31.52], [5.28, 10.67, 29.53], [5.29, 4.44, 29.64], [3.56, 0.74, 29.42], [3.63, 8.59, 29.5], [0.07, 2.49, 29.55], [0.04, 6.52, 29.53], [1.89, 10.61, 29.33], [1.77, 4.5, 29.4], [0.05, 10.69, 27.45], [3.62, 4.09, 27.62], [5.08, 7.0, 26.73]], "relaxed_positions_A": [[5.65, 4.47, 7.59], [4.53, 10.28, 7.52], [3.22, 6.56, 7.2], [1.22, 0.95, 9.12], [2.49, 6.73, 8.75], [6.74, 4.22, 8.69], [3.51, 10.29, 8.71], [0.46, 2.47, 8.37], [2.83, 8.71, 8.91], [1.06, 5.39, 8.51], [2.18, 11.52, 8.22], [2.55, 1.63, 10.17], [0.97, 7.41, 10.19], [6.91, 0.14, 10.14], [3.63, 5.9, 10.02], [4.41, 10.78, 10.17], [5.96, 4.43, 10.25], [5.76, 11.17, 11.54], [4.68, 5.32, 11.5], [0.19, 7.84, 11.56], [3.41, 1.96, 11.69], [6.76, 9.56, 11.44], [3.6, 3.61, 11.7], [5.64, 6.99, 11.6], [4.86, 1.13, 11.7], [5.87, 4.49, 12.9], [4.56, 10.44, 12.9], [3.48, 5.94, 12.91], [0.0, 0.0, 12.91], [1.08, 7.39, 12.92], [2.4, 1.45, 12.92], [1.1, 0.69, 14.3], [2.38, 6.64, 14.3], [6.76, 4.11, 14.3], [3.67, 10.05, 14.3], [0.18, 2.42, 14.3], [3.3, 8.37, 14.3], [1.27, 4.99, 14.3], [2.21, 10.93, 14.3], [2.4, 1.45, 15.67], [1.08, 7.39, 15.67], [0.0, 0.0, 15.68], [3.48, 5.94, 15.68], [4.56, 10.44, 15.69], [5.87, 4.49, 15.69], [5.85, 11.19, 17.07], [4.57, 5.25, 17.07], [0.19, 7.78, 17.07], [3.28, 1.84, 17.07], [6.77, 9.46, 17.07], [3.65, 3.52, 17.07], [5.68, 6.9, 17.07], [4.74, 0.95, 17.07], [5.87, 4.49, 18.44], [4.56, 10.44, 18.44], [3.48, 5.94, 18.45], [0.0, 0.0, 18.45], [1.08, 7.39, 18.46], [2.4, 1.45, 18.46], [1.1, 0.69, 19.84], [2.38, 6.64, 19.84], [6.76, 4.11, 19.84], [3.67, 10.05, 19.84], [0.18, 2.42, 19.84], [3.3, 8.37, 19.84], [1.27, 4.99, 19.84], [2.21, 10.93, 19.84], [2.41, 1.49, 21.23], [1.19, 7.42, 21.37], [0.06, 0.06, 21.28], [3.37, 5.89, 21.28], [4.57, 10.51, 21.2], [5.82, 4.46, 21.2], [5.78, 11.24, 22.55], [4.62, 5.22, 22.58], [0.01, 7.82, 22.51], [3.28, 1.9, 22.6], [6.68, 9.52, 22.57], [3.54, 3.6, 22.67], [5.57, 6.96, 22.13], [4.79, 1.11, 22.53], [5.94, 4.33, 23.83], [4.49, 10.69, 23.89], [3.94, 6.19, 24.12], [6.91, 11.89, 24.07], [0.39, 7.26, 24.1], [2.4, 1.41, 24.02], [1.11, 0.68, 25.27], [2.23, 6.78, 24.73], [0.12, 4.13, 25.12], [3.44, 9.94, 25.02], [0.44, 2.42, 25.65], [2.59, 8.68, 24.19], [1.57, 4.89, 24.59], [2.45, 11.24, 25.7], [2.47, 6.99, 26.44], [4.39, 9.26, 26.15], [6.51, 5.03, 26.34], [5.31, 1.66, 48.87], [3.84, 10.6, 48.79], [6.79, 4.61, 48.78], [2.0, 10.48, 46.87], [1.67, 4.74, 46.87], [0.27, 0.62, 46.64], [0.25, 8.52, 46.86], [3.4, 2.71, 46.65], [3.42, 6.69, 46.85], [5.45, 10.45, 46.65], [5.17, 4.76, 46.64], [3.6, 10.55, 44.76], [0.08, 4.66, 44.76], [1.84, 1.67, 43.88], [1.83, 7.61, 43.88], [0.2, 10.58, 42.99], [3.47, 4.64, 42.99], [5.29, 10.58, 41.1], [5.33, 4.64, 41.1], [3.57, 0.73, 40.99], [3.57, 8.55, 41.0], [0.1, 2.6, 41.0], [0.1, 6.67, 40.99], [1.85, 10.58, 40.88], [1.82, 4.64, 40.89], [6.94, 10.58, 39.0], [3.68, 4.64, 39.0], [5.31, 1.67, 38.11], [5.31, 7.61, 38.11], [3.68, 10.58, 37.22], [6.94, 4.64, 37.22], [1.82, 10.58, 35.34], [1.85, 4.64, 35.34], [0.1, 0.73, 35.23], [0.1, 8.55, 35.23], [3.57, 2.6, 35.23], [3.57, 6.67, 35.23], [5.32, 10.58, 35.12], [5.3, 4.64, 35.12], [3.47, 10.58, 33.24], [0.2, 4.64, 33.24], [1.84, 1.67, 32.35], [1.83, 7.61, 32.35], [0.2, 10.56, 31.37], [3.46, 4.65, 31.52], [5.27, 10.7, 29.53], [5.32, 4.44, 29.66], [3.53, 0.75, 29.42], [3.62, 8.61, 29.51], [0.11, 2.49, 29.54], [0.08, 6.52, 29.5], [1.88, 10.6, 29.3], [1.81, 4.5, 29.42], [0.03, 10.7, 27.41], [3.66, 4.08, 27.62], [5.03, 7.0, 26.84]], "largest_force_eV_per_A": 0.024}, "notes_on_the_results": {"warnings": ["The slab of TaVO₅ carries a field, by which its levels are put 0.13 eV lower at the interface than in its middle. The values are less sure for that.", "TaVO₅'s bare levels, and so the dipole, are those of its partly filled plane, and may be far from a real surface's. So may the line-up, where the crystals hardly bond.", "SrGa₂Te₄'s bare levels, and so the dipole, are those of its partly filled plane, and may be far from a real surface's. So may the line-up, where the crystals hardly bond.", "In r²SCAN's narrower gaps the two crystals' bands overlap, so charge that passes between them may make the offsets too small.", "The joined cell has rearranged, moving an atom of O in TaVO₅ by 1.5 Å, and another search could end elsewhere.", "Alone, the slab of TaVO₅ has rearranged, moving an atom of O by 1.3 Å, much as in the joined cell. Its bare levels are that slab's, and the work is measured against it."]}, "run_times": ["structure search with the learned potential PET-MAD and D3 (154 atoms): 605 s on 16 vCPUs (AMD EPYC).", "r²SCAN+rVV10 potentials and edges of a bulk crystal in our DFT code, 2 runs (14 to 28 atoms): 12 s each on 16 vCPUs (Intel Xeon).", "HSE06 band edges of a bulk crystal in our DFT code (28 atoms): 8 s on 60 vCPUs (AMD EPYC).", "HSE06 band edges of a bulk crystal in our DFT code (14 atoms): 17 s on 16 vCPUs (AMD EPYC).", "r²SCAN+rVV10 relaxation of a slab in our DFT code, 3 runs (56 to 154 atoms): 121 to 1,042 s each on 16 vCPUs (Intel Xeon).", "r²SCAN+rVV10 single point of a slab in our DFT code, 3 runs (56 to 154 atoms): 41 to 621 s each on 16 vCPUs (AMD EPYC, Intel Xeon)."]}